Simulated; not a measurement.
{"film": "amorphous InGaZnO₄ of low density (4.75 g/cm³)", "defect": "an added N₂ molecule", "series": "N₂ molecules in amorphous InGaZnO₄ of low density (4.75 g/cm³), from site to site", "method": "Plane-wave PAW DFT in our DFT code, at the one k-point (¼, ¼, ¼) and at the film's own fixed lattice. r²SCAN found the structures, with the middle of a smooth cutoff at 330 eV in the searches and then at 540 eV. HSE06, DD-PBE0 and HISS are single points at those structures, at 510 eV. DD-PBE0 has 1/ε∞ = 0.337 of exact exchange, by the film's calculated ε∞, and HISS is a double range-separated hybrid. An even number of electrons was relaxed without spin, and then tested for a lower magnetic state in r²SCAN, but not in the hybrids. \"HSE06, relaxed\" is no single point, but has each structure converged again in HSE06. At each charge DFT relaxed starting structures about the site. Where a first round of those gave a form of the wanted sort, with an even number of electrons, a learned potential proposed more. The lowest form of that sort was taken, which needn't be the lowest in the cell. Where hops were searched, it then settled, step by step, into any lower minimum that it reaches with its charge kept, either over less than 0.2 eV or, if that minimum is no hop away, by a way no higher than its lowest hop. The film wasn't annealed about it. Only whole, neutral N₂ was searched. The first starts lay within about 3.5 Å of the chosen O, and were followed wherever they relaxed to. No dispersion correction was added, which would lower a molecule's energy in the film. Its turning and rattling are treated as harmonic vibrations, which is crude in a wide void. A hop moves the defect by over 1.5 Å, or changes which anions are bonded to each other. It keeps its charge all the way, and in r²SCAN has a barrier back of at least 0.15 eV. Ways on which the charge leaves for a band weren't aimed at, and don't count. A hop may only cross the void that it's in, and leaving that can take several times as much, so the lowest doesn't show how mobile it is. It starts beside its cell's widest void, so the barriers to leaving that are probably higher than those between narrower places. A hop's barrier is r²SCAN's highest saddle over the start, with no zero-point energy or correction for images. Where it has several, those within 0.1 eV of that one were tested too, and some lower ones, as where its prefactor is large. Its rate adds the waiting time over any of them that lengthens the wait by a quarter or more in some method. An untested one may still be the slowest. A rate is along that one way, and counts no time in any minimum but the start. A hop's end may fall further. A single hop may be undone, so these aren't the activation energies of diffusion. Climbing-image nudged elastic bands (NEBs) ran towards the likeliest neighbouring minima. A saddle was sought at each hump, and any that converged was relaxed down both sides, until saddles, or NEBs with no hump, joined the two ends, or a few rounds had run. The lowest hops found are given, with each sort of end in turn. Rates are from harmonic transition-state theory with quantum modes and no thermal expansion, times Skodje and Truhlar's tunnelling factor for a parabolic barrier. A prefactor is one saddle's rate divided by exp(−barrier/kT), so it includes the zero-point energy, which the barrier leaves out. Every method's rate has r²SCAN's prefactor, in which any other mode within 15 cm⁻¹ of zero counts as 15. The modes are the whole cell's, at the lower cutoff. Structures and charges are r²SCAN's. A way that was still unjoined after a few rounds of NEBs was dropped, unless those put it under every joined hop, in which case more were run. In, Ga and Zn count as bonded to O, F or N within 2.65, 2.35 and 2.5 Å, and to Cl within 0.35 more. Two anions are bonded within 2.1 Å, or 2.3 with Cl. A metal's count of O leaves out an added O₂. Its bond to O is broken or made if it passes that length by 0.15 Å on both sides.", "film's_making": "The film is modelled by 8 cubic, periodic and stoichiometric cells of 168 atoms, with no surface and no hydrogen of their own. A learned potential cooled each from a melt, at 10 K/ps from 1,900 to 700 K, in a swollen box that it then released, which left it less dense, with wider voids. r²SCAN relaxed the cells to zero pressure, though a cube keeps a shear stress of about 1 GPa, and aged them: it put a vacancy (neutral, and +2) or a proton at each O, or a hydride beside each metal atom, relaxed, undid that and relaxed again, and kept any form that was over 0.04 eV lower with no O–O or metal–metal bond. A wider search can still find lower ones. A sputtered or ALD film isn't made so, and its structure may differ.", "known_errors": "At 14 sites of seven such defects in two compositions, r²SCAN's search was repeated with about twice the starts and paths. Two, of F and Cl in an O's place, found lower starts and hadn't ended. Of the others' 14 lowest barriers, eight stayed within 0.05 eV, and six fell, by 3 to 23%, so a lower hop is often missed. Converged again in cells four times as large, in r²SCAN at the lower cutoff, 13 barriers moved by 0.06 eV (root mean square; 4% of their mean), and one of them by about 20%. Another, which moves 26 atoms, didn't converge there. At the same structures, 94 r²SCAN barriers, none of them O₂'s, differed in VASP by 0.05 eV (root mean square; 4% of their mean), and the oxide ion's by 9%. Against the RPA at the same structures, 131 barriers of F, Cl, N₂ and the oxide ion differed by 8% in r²SCAN, 4% in HSE06, 5% in DD-PBE0 and 14% in HISS (root mean squares, over their mean of 1.3 eV). These defects' prefactors weren't tested, and nor was the harmonic approximation.", "lab_check": "We know of no measured barrier or rate that is surely this defect's, so these values are unchecked.", "cell": {"atoms": "In24 Ga24 Zn24 O96", "side_Å": 13.84, "film's_density_g/cm³": 4.75}, "site": "cell 6, site 136, an O that was chosen beside its cell's widest void", "charges": [{"charge": "0", "start": {"it_is": "an N₂ molecule", "bonds": ["N–N at 1.092 Å"], "its_anions": [{"atom": "N", "its_metals_(and_how_many_O_each_has)": "none", "Bader_charge_e": 0.08}, {"atom": "N", "its_metals_(and_how_many_O_each_has)": "Zn at 2.37 Å (3 O)", "Bader_charge_e": -0.09}]}, "search": "84 relaxations at neighbouring places, 19 NEBs and 14 saddles, some of which may be the same", "hops": "None with a converged saddle, and its charge and spin kept all the way, was found within about 4 eV, which doesn't show that there is none.", "notes": ["It also shifts to and from a neighbouring place, over less than 0.2 eV and with too low a barrier back to count as a hop."]}], "note_on_the_runs": "A run of rough relaxations has up to four, with the time of all and the steps of the longest.", "run_times": ["rough r²SCAN relaxations of a search, in our DFT code, 21 runs (170 atoms): 971 to 2,944 s each on 4 vCPUs (AMD EPYC, AMD EPYC 9755, Intel Xeon).", "rough r²SCAN bands, with their saddles and descents, in our DFT code, 19 runs (170 atoms): 273 to 7,512 s each on 4 vCPUs (AMD EPYC, AMD EPYC 9755, Intel Xeon)."]}